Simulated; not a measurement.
{"material": "Fm-3m Ni(100) on Fm-3m LiF(100)", "family": "metals on semiconductors and insulators", "design": {"substrate": "LiF", "film": "Ni", "fit": 1}, "method": "One abrupt interface between two stoichiometric slabs in vacuum, at 0 K, with the film strained to the substrate. Each crystal was relaxed beforehand in r²SCAN+rVV10 in VASP. The learned potential PET-MAD ranked its faces and endings, and with D3 chose the arrangement, and but for a ferromagnet set the film's thinning and inner displacements and each slab's far face, which DFT holds as they are. r²SCAN+rVV10 in our DFT code (PAW, 480 eV, dipole correction) relaxed up to 6 Å on each side of the interface, and the same atoms of each slab alone, for up to three pairs of endings. The values are those of the pair with the highest work of separation less what its two cuts cost in the potential. Band edges are those of the unstrained bulk crystals in HSE06, plus any spin–orbit shift from r²SCAN in VASP, lined up by the atoms' potentials in each slab's middle, and followed to the interface along any field there.", "check_against_measurements": {"summary": "The barriers were compared with published measurements on 249 pairs, whatever face was measured and with a pair's two barriers related by its measured gap, and were 0.45 eV off for electrons and 0.53 for holes (root mean square), with the largest misses on wide gaps. Their differences between two substrates under one metal beat predicting none, though for electrons only narrowly without the gaps of over 5 eV, but those between two metals on one substrate didn't: they were 0.44 eV off against 0.38, though 70% of those measured at 0.2 eV or more had the right sign. The works were compared with those of 62 pairs, mostly from liquid drops on ceramics or glass and then raised by 28% (the median by which the solid metals' calculated surface energies exceed their liquids' measured surface tensions), and were 0.76 J/m² too high on average, most of all on nitrides, SiC and diamond, and their differences were worse than predicting none (1.04 against 0.54 J/m²). The dipole is unchecked. Where two metals' barriers were calculated to differ by 0.65 eV or more, the measured difference was typically a third of that, so a ranking of metals is the calculation's, and may not hold in real contacts. The 25 electron barriers that were calculated at 0.6 eV or less, with 1.5 eV or more for holes, were 0.5 eV too low on average. About a fifth of the library was added after this comparison: most of its magnets, ordered alloys and semimetals, every crystal of over 24 atoms, and those with Pr, Nd or a noble gas. Eleven electron barriers with those metals, seven of them Cr's, were then 0.77 eV off, or 0.43 without Cr on BN, which was 2.2 eV too low. Three more were stopped unfinished.", "properties": {"electron barrier": {"bar": "missed, with an error in a change of substrate of 0.63 eV, against a bar of 0.40 and 1.31 for predicting no change", "least_change_taken_as_resolved": "0.65 eV"}, "hole barrier": {"bar": "missed, with an error in a change of substrate of 0.80 eV, against a bar of 0.40 and 1.71 for predicting no change", "least_change_taken_as_resolved": "0.8 eV"}}, "failed": {"a barrier's change between two metals on one substrate": "an error of 0.44 eV, against a bar of 0.40 and 0.38 for predicting no change", "work of separation": "an error in a change of 1.04 J/m², against a bar of 0.45 and 0.54 for predicting no change"}}, "known_limit": "Against measurements of liquid metals on crystals with a gap, this method's works of separation did worse than predicting no change. They are those of ideal, clean faces, and can be many times the measured ones, above all on diamond, SiC and nitrides. Our DFT code often warns that a k-mesh, which is shifted off Γ, lacks the crystal's symmetry. For 107 bulk crystals with that warning, the HSE06 gaps were within 0.1 eV of VASP's. Its effect on the slabs is untested.", "warnings": ["Nothing tests whether the two crystals would react, or whether this interface could be grown. Other faces, endings or oxygen contents can give very different values."], "substrate": {"formula": "LiF", "space_group": "Fm-3m", "lattice_lengths_A": [3.966, 3.966, 3.966], "face": "(100)", "cells_in_the_ending": 1, "outer_planes_before_relaxing": "LiF, LiF at 2.0 Å", "hse06_gap_eV": 11.85, "spin_orbit_coupling_included": false, "bare_ionisation_energy_eV": 9.3, "bare_electron_affinity_eV": -2.55}, "film": {"formula": "Ni", "space_group": "Fm-3m", "lattice_lengths_A": [3.469, 3.469, 3.469], "face": "(100)", "cells_in_the_ending": 1, "outer_planes_before_relaxing": "Ni, Ni at 1.7 Å", "bare_work_function_eV": 5.01}, "fit": "5 cells of Ni(100) on 4 of LiF(100), with [031] along [011], in 31.5 Å² and 107 atoms; the film is strained by +2.3% and +2.3% in the plane and −2.5% along its normal", "values": {"electron_barrier_eV": 5.92, "hole_barrier_eV": 5.93, "work_of_separation_J_per_m2": 0.43, "shortest_distance_across_A": 2.2, "interface_dipole_eV": 1.63}, "standard_errors": {}, "definitions": {"electron_barrier_eV": "The substrate's conduction edge less the Fermi level.", "hole_barrier_eV": "The Fermi level less the substrate's valence edge.", "work_of_separation_J_per_m2": "The energy to part the interface into two relaxed slabs, with the film still strained.", "shortest_distance_across_A": "The shortest distance between an atom of the substrate and one of the film.", "interface_dipole_eV": "How far joining raises the film's levels against the substrate's, from where a common vacuum level puts them."}, "search": ["the learned potential PET-MAD, with D3's dispersion, relaxed 32 placings, and has a work of separation of 0.68 J/m² for this one", "LiF ends, before relaxing and in one cell of its face, in LiF, LiF at 2.0 Å", "in the search, ferromagnetic Ni kept its bulk's structure throughout"], "other_endings": [], "bonding": "shortest distance across 2.20 Å (Ni–F, the film's atom first); contacts within 1.17 times their covalent radii and 0.7 Å of both atoms' shortest: Ni–Li 12.7 per nm² at 2.85–2.92 Å", "structure": {"cell_A": [[5.609, 0.0, 0.0], [0.0, 5.609, 0.0], [0.0, 0.0, 43.2]], "symbols": "Li F Li F Li F Li F Li F Li F Li F Li F Li F Li F Li F Li F Li F Li F Li F Li F Li F Li F Li F Li F Li F Li F Li F Li F Li F Li F Li F Li F Li F Li F Li F Li F Li F Li F Li F Li F Ni Ni Ni Ni Ni Ni Ni Ni Ni Ni Ni Ni Ni Ni Ni Ni Ni Ni Ni Ni Ni Ni Ni Ni Ni Ni Ni Ni Ni Ni Ni Ni Ni Ni Ni", "substrate_atoms": 72, "positions_from_the_learned_potential_A": [[0.0, 5.61, 7.35], [1.41, 1.4, 7.27], [1.41, 1.4, 9.28], [0.0, 5.61, 9.29], [0.0, 0.0, 11.28], [1.4, 1.4, 11.28], [1.4, 1.4, 13.26], [0.0, 0.0, 13.26], [0.0, 0.0, 15.25], [1.4, 1.4, 15.25], [1.4, 1.4, 17.23], [0.0, 0.0, 17.23], [5.61, 0.0, 19.19], [1.4, 1.4, 19.22], [1.4, 1.41, 21.13], [0.02, 0.02, 21.24], [0.02, 5.58, 23.15], [1.43, 1.4, 23.46], [0.0, 2.8, 7.35], [1.41, 4.21, 7.27], [1.41, 4.21, 9.28], [0.0, 2.8, 9.29], [-0.0, 2.8, 11.28], [1.4, 4.21, 11.28], [1.4, 4.21, 13.26], [-0.0, 2.8, 13.26], [-0.0, 2.8, 15.25], [1.4, 4.21, 15.25], [1.4, 4.21, 17.23], [-0.0, 2.8, 17.23], [5.61, 2.81, 19.19], [1.4, 4.21, 19.24], [1.4, 4.21, 21.19], [0.02, 2.79, 21.24], [5.58, 2.79, 23.17], [1.39, 4.2, 23.26], [2.81, 5.61, 7.35], [4.21, 1.4, 7.27], [4.21, 1.4, 9.28], [2.81, 5.61, 9.29], [2.8, -0.0, 11.28], [4.21, 1.4, 11.28], [4.21, 1.4, 13.26], [2.8, -0.0, 13.26], [2.8, -0.0, 15.25], [4.21, 1.4, 15.25], [4.21, 1.4, 17.23], [2.8, -0.0, 17.23], [2.8, 0.0, 19.19], [4.21, 1.4, 19.24], [4.21, 1.41, 21.2], [2.79, 0.02, 21.24], [2.83, 0.03, 23.16], [4.22, 1.41, 23.25], [2.81, 2.8, 7.35], [4.21, 4.21, 7.27], [4.21, 4.21, 9.28], [2.81, 2.8, 9.29], [2.8, 2.8, 11.28], [4.21, 4.21, 11.28], [4.21, 4.21, 13.26], [2.8, 2.8, 13.26], [2.8, 2.8, 15.25], [4.21, 4.21, 15.25], [4.21, 4.21, 17.23], [2.8, 2.8, 17.23], [2.8, 2.81, 19.19], [4.21, 4.21, 19.25], [4.2, 4.21, 21.2], [2.79, 2.79, 21.25], [2.78, 2.84, 23.17], [4.2, 4.21, 23.18], [2.71, 4.79, 35.93], [2.15, 3.11, 34.24], [2.71, 4.79, 32.55], [2.15, 3.11, 30.86], [2.71, 4.79, 29.17], [2.15, 3.11, 27.48], [2.71, 4.79, 25.79], [3.83, 2.55, 35.93], [3.27, 0.86, 34.24], [3.83, 2.55, 32.55], [3.27, 0.86, 30.86], [3.83, 2.55, 29.17], [3.27, 0.86, 27.48], [3.83, 2.55, 25.79], [0.46, 3.67, 35.93], [5.51, 1.99, 34.24], [0.46, 3.67, 32.55], [5.51, 1.99, 30.86], [0.46, 3.67, 29.17], [5.51, 1.99, 27.48], [0.46, 3.67, 25.79], [1.59, 1.43, 35.93], [1.02, 5.35, 34.24], [1.59, 1.43, 32.55], [1.02, 5.35, 30.86], [1.59, 1.43, 29.17], [1.02, 5.35, 27.48], [1.59, 1.43, 25.79], [4.95, 0.3, 35.93], [4.39, 4.23, 34.24], [4.95, 0.3, 32.55], [4.39, 4.23, 30.86], [4.95, 0.3, 29.17], [4.39, 4.23, 27.48], [4.95, 0.3, 25.79]], "relaxed_positions_A": [[0.0, 5.61, 7.35], [1.41, 1.4, 7.27], [1.41, 1.4, 9.28], [0.0, 5.61, 9.29], [0.0, 0.0, 11.28], [1.4, 1.4, 11.28], [1.4, 1.4, 13.26], [0.0, 0.0, 13.26], [0.0, 0.0, 15.25], [1.4, 1.4, 15.25], [1.4, 1.4, 17.23], [0.0, 0.0, 17.23], [5.61, 0.0, 19.22], [1.41, 1.4, 19.21], [1.41, 1.4, 21.17], [0.02, 0.02, 21.21], [0.0, 5.57, 23.19], [1.43, 1.41, 23.46], [0.0, 2.8, 7.35], [1.41, 4.21, 7.27], [1.41, 4.21, 9.28], [0.0, 2.8, 9.29], [0.0, 2.8, 11.28], [1.4, 4.21, 11.28], [1.4, 4.21, 13.26], [0.0, 2.8, 13.26], [0.0, 2.8, 15.25], [1.4, 4.21, 15.25], [1.4, 4.21, 17.23], [0.0, 2.8, 17.23], [5.61, 2.81, 19.22], [1.4, 4.21, 19.22], [1.41, 4.21, 21.22], [0.02, 2.79, 21.21], [5.58, 2.81, 23.2], [1.4, 4.2, 23.16], [2.81, 5.61, 7.35], [4.21, 1.4, 7.27], [4.21, 1.4, 9.28], [2.81, 5.61, 9.29], [2.8, 0.0, 11.28], [4.21, 1.4, 11.28], [4.21, 1.4, 13.26], [2.8, 0.0, 13.26], [2.8, 0.0, 15.25], [4.21, 1.4, 15.25], [4.21, 1.4, 17.23], [2.8, 0.0, 17.23], [2.81, 0.0, 19.22], [4.21, 1.4, 19.22], [4.21, 1.4, 21.22], [2.79, 0.02, 21.21], [2.85, -0.0, 23.19], [4.23, 1.41, 23.16], [2.81, 2.8, 7.35], [4.21, 4.21, 7.27], [4.21, 4.21, 9.28], [2.81, 2.8, 9.29], [2.8, 2.8, 11.28], [4.21, 4.21, 11.28], [4.21, 4.21, 13.26], [2.8, 2.8, 13.26], [2.8, 2.8, 15.25], [4.21, 4.21, 15.25], [4.21, 4.21, 17.23], [2.8, 2.8, 17.23], [2.81, 2.81, 19.22], [4.21, 4.21, 19.23], [4.21, 4.21, 21.21], [2.79, 2.79, 21.21], [2.82, 2.85, 23.2], [4.21, 4.21, 23.12], [2.69, 4.79, 35.95], [2.13, 3.11, 34.26], [2.69, 4.79, 32.57], [2.13, 3.11, 30.88], [2.68, 4.79, 29.19], [2.11, 3.08, 27.49], [2.7, 4.77, 25.93], [3.81, 2.55, 35.95], [3.25, 0.86, 34.26], [3.81, 2.55, 32.57], [3.25, 0.86, 30.88], [3.81, 2.55, 29.19], [3.21, 0.88, 27.49], [3.83, 2.55, 25.92], [0.44, 3.67, 35.95], [5.49, 1.99, 34.26], [0.44, 3.67, 32.57], [5.49, 1.99, 30.88], [0.45, 3.67, 29.2], [5.52, 1.98, 27.49], [0.43, 3.7, 25.91], [1.56, 1.43, 35.95], [1.0, 5.35, 34.26], [1.56, 1.43, 32.57], [1.0, 5.35, 30.88], [1.56, 1.43, 29.21], [1.01, 5.38, 27.5], [1.56, 1.41, 25.66], [4.93, 0.3, 35.95], [4.37, 4.23, 34.26], [4.93, 0.3, 32.57], [4.37, 4.23, 30.88], [4.93, 0.31, 29.19], [4.38, 4.22, 27.52], [4.9, 0.3, 25.94]], "largest_force_eV_per_A": 0.03}, "run_times": ["structure search with the learned potential PET-MAD and D3 (107 atoms): 141 s on 16 vCPUs (AMD EPYC).", "r²SCAN+rVV10 potentials and edges of a bulk crystal in our DFT code (2 atoms): 4 s on 16 vCPUs (AMD EPYC).", "HSE06 band edges of a bulk crystal in our DFT code (2 atoms): 4 s on 16 vCPUs (AMD EPYC).", "r²SCAN+rVV10 relaxation of a slab in our DFT code, 3 runs (35 to 107 atoms): 60 to 1,027 s each on 16 vCPUs (AMD EPYC, Intel Xeon).", "r²SCAN+rVV10 single point of a slab in our DFT code, 3 runs (35 to 107 atoms): 37 to 507 s each on 16 vCPUs (AMD EPYC, Intel Xeon)."]}